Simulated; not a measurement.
{"formula": "Sr3MgRu2O9", "space_group": "P2_1/c", "property": "altermagnetism and spin splitting", "method": {"name": "r²SCAN", "program": "dft", "known_error": "Its classing of a given order agreed with a second analysis for all 137 antiferromagnets in our tests, so it is as sure as the calculated order and structure."}, "notes": ["The remaining notes are on the crystal's structure and ground state.", "r²SCAN can choose the wrong magnetic order, or give one to a crystal that really has none."], "caution": "The crystal's structure or ground state is in some doubt; see the notes after the results.", "structure": {"cell": {"a": 13.658, "b": 5.549, "c": 9.631, "beta": 90.33}, "sites": [["Sr", "4e", 0.0821, 0.0079, 0.666], ["Sr", "4e", 0.2496, 0.508, 0.5002], ["Sr", "4e", 0.4192, 0.0089, 0.3326], ["Mg", "2a", 0, 0, 0], ["Mg", "2b", 0.5, 0, 0], ["Ru", "4e", 0.1646, 0.4997, 0.8334], ["Ru", "4e", 0.3354, 0.5005, 0.1668], ["O", "4e", 0.0726, 0.0016, 0.1855], ["O", "4e", 0.0903, 0.7305, 0.9324], ["O", "4e", 0.0983, 0.245, 0.9241], ["O", "4e", 0.2373, 0.7358, 0.2377], ["O", "4e", 0.2464, 0.2368, 0.2289], ["O", "4e", 0.2659, 0.5023, 0.9834], ["O", "4e", 0.3992, 0.4979, 0.3419], ["O", "4e", 0.416, 0.744, 0.6046], ["O", "4e", 0.4244, 0.2303, 0.596]], "relaxed_in": "r²SCAN", "starting_structure": "a guess, made by putting other elements into another crystal's structure, and relaxing or resizing it with learned potentials"}, "values": {"is_altermagnet": false, "largest_spin_moment_within_a_sphere_μB": 1.41, "best_other_order_less_best_altermagnet_meV_per_magnetic_atom": -14}, "ground_state": {"method": "r²SCAN", "program": "dft", "energy_above_hull_meV_per_atom": 0, "magnetic_order": "antiferromagnetic"}, "notes_on_the_results": {"notes": ["In the calculated order, spins are opposed in all of the Ru1–Ru2 pairs at 3.97 Å and in all of the Ru2–Ru2 pairs at 5.51 Å. An element's sites are numbered as they come in the structure. The real crystal's pattern can be another.", "It isn't an altermagnet, since an inversion takes one spin's atoms to the other's, which makes the two spins' bands the same at every k-point. Of the orders that were searched, the best altermagnet lies 14 meV per Ru higher. That compares the best order of each sort on the structure and k-points of the search's rougher runs, and so leaves out what each gains by relaxing.", "The remaining notes are on the crystal's structure and ground state.", "Without a U, the gap in r²SCAN of a compound with moments on an open d shell can be several times too narrow.", "The ground state leaves out spin–orbit coupling, which is strong on Ru, and can change or remove the moments, and with them the order and any gap."]}}